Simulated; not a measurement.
{"formula": "Y3NiPd2", "space_group": "P2_1/m", "property": "plasma frequency and Fermi velocity", "method": {"name": "r²SCAN", "program": "The DFT code and BoltzTraP2 26.3.1", "known_error": "In our tests on 28 metals, its plasma frequencies missed the measured ones by 13% in the median and were mostly too high, most of all in the magnets Fe and FeSn, at 1.7 and 2.6 times the measured."}, "notes": ["BoltzTraP2 interpolated the bands from 1712 irreducible k-points. The sums over the Fermi surface are at 300 K, without spin–orbit coupling. The plasma frequency is Drude's, unscreened. All electrons are taken to have one mean free path λ, which isn't calculated. Correlations that make electrons heavier are left out."], "values": {"plasma_frequency_eV": 3.28, "rms_fermi_velocity_1e5_m_per_s": 3.56, "resistivity_times_mean_free_path_1e-16_ohm_m2": 17.5, "lowest_plasma_frequency_eV": 2.74, "highest_plasma_frequency_eV": 3.84, "resistivity_times_mean_free_path_along_best_axis_1e-16_ohm_m2": 13.3, "resistivity_times_mean_free_path_along_worst_axis_1e-16_ohm_m2": 25.4}, "structure": {"cell": {"a": 5.508, "b": 4.446, "c": 10.65, "beta": 97.17}, "sites": [["Y", "2e", 0.0952, 0.25, 0.2831], ["Y", "2e", 0.2392, 0.25, 0.9575], ["Y", "2e", 0.3878, 0.25, 0.6246], ["Ni", "2e", 0.7203, 0.25, 0.8593], ["Pd", "2e", 0.5719, 0.25, 0.1902], ["Pd", "2e", 0.8553, 0.25, 0.5285]], "relaxed_in": "r²SCAN", "starting_structure": "a guess, made by putting other elements into another crystal's structure, and relaxing or resizing it with learned potentials"}, "ground_state": {"method": "r²SCAN", "program": "dft", "energy_above_hull_meV_per_atom": 16, "magnetic_order": "none"}, "notes_on_the_results": {"notes": ["The plasma frequency is 3.84 eV along b, 3.16 at 4° from c and 2.74 at 4° from the normal to the bc plane, with a root mean square of 3.28. On their own k-mesh, these sums have 0.70 states per eV and atom at the Fermi level.", "The resistivity times λ is 13.3 × 10⁻¹⁶ Ω m² along b, 17.5 along c and 25.4 normal to the bc plane, with a harmonic mean of 17.5."]}, "run_times": {"this_property": ["r²SCAN single point with band energies, 8 runs (12 atoms, 180 k-points): from 14 s (bands at 91 k-points) to 34 s (bands at 856 k-points) on 16 vCPUs (AMD EPYC), summing to 3.2 min.", "BoltzTraP2, band interpolation and Boltzmann transport, 4 runs (12 atoms): from 3 s (6 bands, 91 irreducible k-points) to 15 s (7 bands, 1,712 irreducible k-points) on 4 vCPUs (AMD EPYC), summing to 26 s.", "Together these used 53 vCPU-minutes."]}}